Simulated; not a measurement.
{"material": "P4/nmm LaCuOS(001) on P2₁/c La₂Si₂O₇(001)", "family": "junctions of semiconductors and insulators", "design": {"substrate": "La2Si2O7", "film": "LaCuOS", "fit": 1}, "method": "One abrupt interface between two stoichiometric slabs in vacuum, at 0 K, with the film strained to the substrate. Indices are on the axes of each space group's standard setting. Each crystal was relaxed beforehand in r²SCAN+rVV10 in VASP. The learned potential PET-MAD ranked its faces and endings, and with D3 chose the arrangement, and but for magnetic metals and some other magnets set the film's thinning and inner displacements and each slab's far face, which DFT holds as they are. r²SCAN+rVV10 in our DFT code (PAW, 480 eV, dipole correction) relaxed up to 6 Å on each side of the interface, and the same atoms of each slab alone, for up to three pairs of endings. The values are those of the pair with the highest work of separation less the cost of its two cuts, which is the potential's less what the bare slabs gain in DFT. Band edges are those of the unstrained bulk crystals in HSE06, plus any spin–orbit shift from r²SCAN in VASP, lined up by the atoms' potentials in each slab's middle, and followed to the interface along any field there.", "check_against_measurements": {"summary": "The valence offsets were compared with published measurements on 103 pairs, whatever face was measured, and the conduction offsets on 40, many of them derived from measured gaps. They were 0.91 and 0.93 eV off (root mean square). Half of the valence offsets were within 0.38 eV, but 19 missed by over 1 eV, and the worst by 3.9 eV. Sorted afterwards, those with a face that is said to be made neutral by a partly filled plane, or with a warning of a field, did no better than predicting no change, and those with a gap of over 6 eV were about 1.2 eV off. The work and the dipole are unchecked. About a fifth of the library was added after this comparison: most of its magnets, ordered alloys and semimetals, every crystal of over 24 atoms, and those with Pr, Nd or a noble gas.", "properties": {"valence offset": {"bar": "missed, with a mean error in a change of 0.92 eV, against a bar of 0.35 and 1.76 for predicting no change", "least_change_taken_as_resolved": "0.95 eV"}, "conduction offset": {"bar": "missed, with a mean error in a change of 0.70 eV, against a bar of 0.35 and 1.42 for predicting no change", "least_change_taken_as_resolved": "0.95 eV"}}}, "warnings": ["Only those faces of La₂Si₂O₇ that have small cells were tried, so it may have one of lower energy.", "Nothing tests how far the two crystals would react in time, or whether this interface could be grown. Other faces, endings or oxygen contents can give very different values."], "caution": "Some of these results are doubtful; see the notes after them.", "substrate": {"formula": "La2Si2O7", "space_group": "P2_1/c", "lattice_lengths_A": [5.424, 8.746, 14.177], "face": "(001)", "cells_in_the_ending": 1, "outer_planes_before_relaxing": "LaO₂, SiO at 0.9 Å, LaO₂ at 2.1 Å, O₂ at 2.4 Å", "on_the_relaxed_bare_face": "each element's outermost atom lies at a depth of 0.0 Å for O, 1.0 Å for La and 1.1 Å for Si", "hse06_gap_eV": 6.95, "r2scan_rvv10_gap_without_spin_orbit_coupling_eV": 5.57, "spin_orbit_coupling_included": true, "bare_ionisation_energy_eV": 7.46, "bare_electron_affinity_eV": 0.52}, "film": {"formula": "LaCuOS", "space_group": "P4/nmm", "lattice_lengths_A": [3.965, 3.965, 8.464], "face": "(001)", "cells_in_the_ending": 1, "outer_planes_before_relaxing": "Cu, S at 1.3 Å, La at 3.0 Å (the cut goes through a plane of Cu₂, and leaves it partly filled, with Cu)", "on_the_relaxed_bare_face": "each element's outermost atom lies at a depth of 0.0 Å for Cu, 0.8 Å for S, 2.5 Å for La and 3.8 Å for O", "note": "The lattice lengths are the unstrained crystal's, and the bare levels the strained film's.", "hse06_gap_eV": 2.86, "r2scan_rvv10_gap_without_spin_orbit_coupling_eV": 1.91, "spin_orbit_coupling_included": true, "bare_ionisation_energy_eV": 5.04, "bare_electron_affinity_eV": 2.18}, "fit": "6 cells of LaCuOS(001) on 2 of La₂Si₂O₇(001), with [110] along [100], in 94.9 Å² and 276 atoms; the film is strained by +4.0% and −3.2% in the plane and −0.3% along its normal", "values": {"valence_offset_eV": 2.63, "conduction_offset_eV": -1.46, "work_of_separation_J_per_m2": 1.01, "shortest_distance_across_A": 1.88, "interface_dipole_eV": 0.2, "alignment": "straddling (type I), with the lower conduction edge in LaCuOS and the higher valence edge in LaCuOS"}, "standard_errors": {}, "definitions": {"valence_offset_eV": "The film's valence edge less the substrate's.", "conduction_offset_eV": "The film's conduction edge less the substrate's.", "work_of_separation_J_per_m2": "The energy to part the interface into two relaxed slabs, with the film still strained.", "shortest_distance_across_A": "The shortest distance between an atom of the substrate and one of the film.", "interface_dipole_eV": "How far joining raises the film's levels against the substrate's, from where a common vacuum level puts them."}, "search": ["the learned potential PET-MAD, with D3's dispersion, relaxed 32 placings of 2 pairs of endings, and has a work of separation of 1.09 J/m² for this one", "La₂Si₂O₇ ends, before relaxing and in one cell of its face, in LaO₂, SiO at 0.9 Å, LaO₂ at 2.1 Å, O₂ at 2.4 Å", "LaCuOS ends, before relaxing and in one cell of its face, in Cu, S at 1.3 Å, La at 3.0 Å (the cut goes through a plane of Cu₂, and leaves it partly filled, with Cu)"], "other_endings": ["in the same DFT with La₂Si₂O₇ ending in LaO, O at 0.4 Å, SiO at 1.2 Å, LaO₂ at 2.4 Å, which ranks 0.08 J/m² behind: valence offset +2.46 eV, conduction offset −1.63 eV, dipole +1.04 eV and work of separation 1.04 J/m², with a bare ionisation energy of 6.46 eV for La₂Si₂O₇ and Cu–O nearest across (its joined cell's furthest atom, of Cu, moved 3.16 Å; less sure, for a rearranged joined cell and the start of a reaction or of mixing)"], "bonding": "shortest distance across 1.88 Å (Cu–O, the film's atom first); contacts within 1.17 times their covalent radii and 0.7 Å of both atoms' shortest: Cu–O 6.3 per nm² at 1.88–2.23 Å, S–La 5.3 per nm² at 2.96–3.34 Å, Cu–La 2.1 per nm² at 3.08–3.75 Å", "structure": {"cell_A": [[5.424, 0.0, 0.0], [0.0, 17.492, 0.0], [0.0, 0.0, 60.48]], "symbols": "O O La Si O O La O O O Si Si O O O La O O Si La O O O O La Si O O La O O O Si Si O O O La O O Si La O O O O La Si O O La O O O Si Si O O O La O O Si La O O O O La Si O O La O O O Si Si O O O La O O Si La O O O O La Si O O La O O O Si Si O O O La O O Si La O O O O La Si O O La O O O Si Si O O O La O O Si La O O Cu S La O O La S Cu Cu S La O O La S Cu Cu S La O O La S Cu Cu S La O O La S Cu Cu S La O O La S Cu Cu S La O O La S Cu Cu S La O O La S Cu Cu S La O O La S Cu Cu S La O O La S Cu Cu S La O O La S Cu Cu S La O O La S Cu Cu S La O O La S Cu Cu S La O O La S Cu Cu S La O O La S Cu Cu S La O O La S Cu Cu S La O O La S Cu Cu S La O O La S Cu Cu S La O O La S Cu", "substrate_atoms": 132, "positions_from_the_learned_potential_A": [[0.54, 3.92, 8.32], [3.5, 3.25, 7.7], [1.68, 2.15, 8.24], [4.41, 4.22, 8.64], [4.05, 5.78, 8.68], [1.25, 6.98, 9.85], [4.32, 7.54, 9.94], [0.1, 1.23, 9.91], [4.15, 3.62, 10.19], [2.94, 1.24, 10.15], [4.28, 2.06, 10.61], [1.47, 6.64, 11.39], [2.85, 7.35, 11.9], [1.41, 5.08, 11.86], [0.22, 7.45, 12.12], [1.46, 0.93, 12.16], [4.53, 1.91, 12.2], [1.96, 2.87, 13.29], [1.58, 4.43, 13.35], [4.2, 7.08, 14.04], [2.81, 5.11, 14.17], [0.22, 4.67, 14.23], [2.73, 0.29, 14.33], [0.14, 0.74, 14.4], [4.17, 2.7, 14.52], [1.37, 0.06, 15.21], [0.98, 7.25, 15.28], [3.78, 6.43, 16.34], [1.49, 5.32, 16.4], [2.77, 3.1, 16.53], [1.54, 0.69, 16.7], [0.18, 3.02, 16.79], [1.55, 2.23, 17.21], [4.07, 6.52, 17.92], [0.01, 5.73, 18.35], [4.07, 8.06, 18.43], [2.84, 5.65, 18.6], [4.12, 3.43, 18.74], [1.83, 2.32, 18.79], [4.63, 1.5, 19.86], [4.24, 8.68, 19.92], [1.44, 6.04, 20.61], [0.05, 8.01, 20.74], [2.88, 8.45, 20.8], [5.39, 4.08, 20.9], [2.8, 3.64, 20.97], [1.41, 1.67, 21.09], [4.04, 4.31, 21.78], [3.66, 5.87, 21.83], [1.04, 6.7, 22.88], [4.18, 7.79, 22.95], [5.37, 1.34, 23.02], [4.17, 3.7, 23.29], [2.76, 1.42, 23.33], [4.15, 2.15, 23.79], [1.3, 6.52, 24.45], [2.68, 7.3, 24.88], [1.3, 4.95, 24.86], [0.11, 7.4, 25.19], [1.26, 1.06, 25.25], [4.44, 1.85, 25.33], [1.6, 2.94, 26.54], [1.08, 4.46, 26.42], [3.93, 6.72, 26.91], [1.94, 5.57, 27.26], [4.92, 4.59, 26.74], [0.54, 12.67, 8.32], [3.5, 12.0, 7.7], [1.68, 10.9, 8.24], [4.41, 12.96, 8.64], [4.05, 14.52, 8.68], [1.25, 15.73, 9.85], [4.32, 16.29, 9.94], [0.1, 9.98, 9.91], [4.15, 12.36, 10.19], [2.94, 9.98, 10.15], [4.28, 10.81, 10.61], [1.47, 15.38, 11.39], [2.85, 16.1, 11.9], [1.41, 13.82, 11.86], [0.22, 16.19, 12.12], [1.46, 9.67, 12.16], [4.53, 10.66, 12.2], [1.96, 11.62, 13.29], [1.58, 13.18, 13.35], [4.2, 15.82, 14.04], [2.81, 13.85, 14.17], [0.22, 13.41, 14.23], [2.73, 9.04, 14.33], [0.14, 9.48, 14.4], [4.17, 11.45, 14.52], [1.37, 8.81, 15.21], [0.98, 15.99, 15.28], [3.78, 15.17, 16.34], [1.49, 14.06, 16.4], [2.77, 11.84, 16.53], [1.54, 9.43, 16.7], [0.18, 11.76, 16.79], [1.55, 10.97, 17.21], [4.07, 15.27, 17.92], [0.01, 14.47, 18.35], [4.07, 16.81, 18.43], [2.84, 14.39, 18.6], [4.12, 12.17, 18.74], [1.83, 11.06, 18.79], [4.63, 10.25, 19.86], [4.24, 17.43, 19.92], [1.44, 14.79, 20.61], [0.05, 16.76, 20.74], [2.88, 17.2, 20.8], [5.39, 12.82, 20.9], [2.8, 12.38, 20.97], [1.41, 10.42, 21.09], [4.05, 12.99, 21.83], [3.74, 14.57, 21.94], [1.4, 15.98, 22.76], [4.07, 16.63, 22.91], [0.03, 9.95, 23.32], [4.21, 12.28, 23.29], [2.83, 9.98, 23.24], [4.14, 10.77, 23.87], [1.4, 15.52, 24.29], [2.68, 16.22, 25.03], [1.45, 13.9, 24.28], [0.08, 16.25, 24.94], [1.54, 9.64, 25.4], [3.96, 10.49, 25.46], [1.05, 11.74, 25.76], [1.67, 13.2, 25.76], [4.19, 15.21, 26.71], [3.24, 13.25, 26.16], [0.85, 14.24, 26.71], [1.13, 16.54, 52.78], [2.48, 0.51, 52.01], [2.47, 15.06, 50.25], [1.11, 16.52, 49.02], [3.83, 16.52, 49.0], [2.47, 0.48, 47.75], [2.47, 15.06, 46.15], [1.11, 16.52, 44.82], [3.83, 16.52, 44.82], [2.47, 0.49, 43.48], [2.47, 15.06, 41.86], [1.11, 16.52, 40.6], [3.82, 16.52, 40.6], [2.47, 0.48, 39.34], [2.47, 15.06, 37.72], [1.11, 16.52, 36.38], [3.83, 16.52, 36.38], [2.47, 0.49, 35.05], [2.47, 15.01, 33.43], [1.1, 16.51, 32.25], [3.84, 16.51, 32.25], [2.46, 0.52, 31.08], [2.57, 15.38, 29.25], [3.03, 0.0, 28.31], [1.13, 10.71, 52.78], [2.48, 12.17, 52.01], [2.47, 9.23, 50.25], [1.11, 10.69, 49.02], [3.83, 10.69, 49.0], [2.47, 12.15, 47.75], [2.47, 9.23, 46.15], [1.11, 10.69, 44.82], [3.83, 10.69, 44.82], [2.47, 12.15, 43.48], [2.47, 9.23, 41.86], [1.11, 10.69, 40.6], [3.82, 10.69, 40.6], [2.47, 12.14, 39.34], [2.47, 9.23, 37.72], [1.11, 10.69, 36.38], [3.83, 10.69, 36.38], [2.47, 12.15, 35.05], [2.47, 9.26, 33.35], [1.13, 10.67, 32.01], [3.84, 10.67, 32.02], [2.49, 12.16, 30.8], [2.51, 8.96, 28.47], [4.45, 11.65, 27.07], [3.84, 13.62, 52.78], [5.19, 15.08, 52.01], [5.18, 12.14, 50.25], [3.83, 13.6, 49.02], [1.11, 13.6, 49.0], [5.18, 15.06, 47.75], [5.18, 12.15, 46.15], [3.83, 13.6, 44.82], [1.11, 13.6, 44.82], [5.18, 15.06, 43.48], [5.18, 12.14, 41.86], [3.82, 13.6, 40.6], [1.11, 13.6, 40.6], [5.18, 15.06, 39.34], [5.18, 12.15, 37.72], [3.83, 13.6, 36.38], [1.11, 13.6, 36.38], [5.18, 15.06, 35.05], [5.2, 12.1, 33.31], [3.83, 13.58, 32.12], [1.13, 13.58, 32.11], [5.18, 15.11, 30.94], [5.16, 12.17, 29.1], [1.17, 13.79, 28.61], [1.13, 4.88, 52.78], [2.48, 6.34, 52.01], [2.47, 3.4, 50.25], [1.11, 4.86, 49.02], [3.83, 4.86, 49.0], [2.47, 6.31, 47.75], [2.47, 3.4, 46.15], [1.11, 4.86, 44.82], [3.83, 4.86, 44.82], [2.47, 6.32, 43.48], [2.47, 3.4, 41.86], [1.11, 4.86, 40.6], [3.82, 4.86, 40.6], [2.47, 6.31, 39.34], [2.47, 3.4, 37.72], [1.11, 4.86, 36.38], [3.83, 4.86, 36.38], [2.47, 6.32, 35.05], [2.47, 3.41, 33.52], [1.12, 4.86, 32.28], [3.83, 4.86, 32.27], [2.46, 6.25, 30.96], [2.55, 3.19, 29.59], [3.87, 3.62, 27.97], [3.84, 7.79, 52.78], [5.19, 9.25, 52.01], [5.18, 6.31, 50.25], [3.83, 7.77, 49.02], [1.11, 7.77, 49.0], [5.18, 9.23, 47.75], [5.18, 6.32, 46.15], [3.83, 7.77, 44.82], [1.11, 7.77, 44.82], [5.18, 9.23, 43.48], [5.18, 6.31, 41.86], [3.82, 7.77, 40.6], [1.11, 7.77, 40.6], [5.18, 9.23, 39.34], [5.18, 6.32, 37.72], [3.83, 7.77, 36.38], [1.11, 7.77, 36.38], [5.18, 9.23, 35.05], [5.18, 6.38, 33.42], [3.81, 7.82, 32.14], [1.12, 7.82, 32.12], [5.18, 9.18, 30.76], [5.08, 6.29, 29.57], [1.22, 7.24, 28.38], [3.84, 1.96, 52.78], [5.19, 3.42, 52.01], [5.18, 0.48, 50.25], [3.83, 1.94, 49.02], [1.11, 1.94, 49.0], [5.18, 3.4, 47.75], [5.18, 0.49, 46.15], [3.83, 1.94, 44.82], [1.11, 1.94, 44.82], [5.18, 3.4, 43.48], [5.18, 0.48, 41.86], [3.82, 1.94, 40.6], [1.11, 1.94, 40.6], [5.18, 3.4, 39.34], [5.18, 0.49, 37.72], [3.83, 1.94, 36.38], [1.11, 1.94, 36.38], [5.18, 3.4, 35.05], [5.18, 0.47, 33.54], [3.85, 1.93, 32.31], [1.1, 1.93, 32.28], [5.19, 3.41, 31.01], [5.24, 0.31, 28.66], [1.3, 1.88, 28.3]], "relaxed_positions_A": [[0.54, 3.92, 8.32], [3.5, 3.25, 7.7], [1.68, 2.15, 8.24], [4.41, 4.22, 8.64], [4.05, 5.78, 8.68], [1.25, 6.98, 9.85], [4.32, 7.54, 9.94], [0.1, 1.23, 9.91], [4.15, 3.62, 10.19], [2.94, 1.24, 10.15], [4.28, 2.06, 10.61], [1.47, 6.64, 11.39], [2.85, 7.35, 11.9], [1.41, 5.08, 11.86], [0.22, 7.45, 12.12], [1.46, 0.93, 12.16], [4.53, 1.91, 12.2], [1.96, 2.87, 13.29], [1.58, 4.43, 13.35], [4.2, 7.08, 14.04], [2.81, 5.11, 14.17], [0.22, 4.67, 14.23], [2.73, 0.29, 14.33], [0.14, 0.74, 14.4], [4.17, 2.7, 14.52], [1.37, 0.06, 15.21], [0.98, 7.25, 15.28], [3.78, 6.43, 16.34], [1.49, 5.32, 16.4], [2.77, 3.1, 16.53], [1.54, 0.69, 16.7], [0.18, 3.02, 16.79], [1.55, 2.23, 17.21], [4.07, 6.52, 17.92], [0.01, 5.73, 18.35], [4.07, 8.06, 18.43], [2.84, 5.65, 18.6], [4.12, 3.43, 18.74], [1.83, 2.32, 18.79], [4.63, 1.5, 19.86], [4.24, 8.68, 19.92], [1.44, 6.04, 20.61], [0.05, 8.01, 20.74], [2.88, 8.45, 20.8], [5.39, 4.08, 20.9], [2.8, 3.64, 20.97], [1.41, 1.67, 21.09], [4.03, 4.31, 21.78], [3.65, 5.87, 21.82], [1.01, 6.69, 22.89], [4.19, 7.8, 22.94], [5.35, 1.35, 23.04], [4.16, 3.72, 23.3], [2.74, 1.43, 23.32], [4.13, 2.17, 23.79], [1.3, 6.52, 24.46], [2.69, 7.3, 24.87], [1.31, 4.95, 24.88], [0.13, 7.4, 25.22], [1.23, 1.07, 25.22], [4.42, 1.88, 25.34], [1.61, 2.92, 26.56], [1.09, 4.45, 26.44], [3.93, 6.71, 26.91], [1.95, 5.54, 27.31], [4.93, 4.58, 26.77], [0.54, 12.67, 8.32], [3.5, 12.0, 7.7], [1.68, 10.9, 8.24], [4.41, 12.96, 8.64], [4.05, 14.52, 8.68], [1.25, 15.73, 9.85], [4.32, 16.29, 9.94], [0.1, 9.98, 9.91], [4.15, 12.36, 10.19], [2.94, 9.98, 10.15], [4.28, 10.81, 10.61], [1.47, 15.38, 11.39], [2.85, 16.1, 11.9], [1.41, 13.82, 11.86], [0.22, 16.19, 12.12], [1.46, 9.67, 12.16], [4.53, 10.66, 12.2], [1.96, 11.62, 13.29], [1.58, 13.18, 13.35], [4.2, 15.82, 14.04], [2.81, 13.85, 14.17], [0.22, 13.41, 14.23], [2.73, 9.04, 14.33], [0.14, 9.48, 14.4], [4.17, 11.45, 14.52], [1.37, 8.81, 15.21], [0.98, 15.99, 15.28], [3.78, 15.17, 16.34], [1.49, 14.06, 16.4], [2.77, 11.84, 16.53], [1.54, 9.43, 16.7], [0.18, 11.76, 16.79], [1.55, 10.97, 17.21], [4.07, 15.27, 17.92], [0.01, 14.47, 18.35], [4.07, 16.81, 18.43], [2.84, 14.39, 18.6], [4.12, 12.17, 18.74], [1.83, 11.06, 18.79], [4.63, 10.25, 19.86], [4.24, 17.43, 19.92], [1.44, 14.79, 20.61], [0.05, 16.76, 20.74], [2.88, 17.2, 20.8], [5.39, 12.82, 20.9], [2.8, 12.38, 20.97], [1.41, 10.42, 21.09], [4.05, 13.0, 21.83], [3.75, 14.57, 21.95], [1.4, 15.98, 22.76], [4.06, 16.64, 22.9], [0.04, 9.95, 23.33], [4.2, 12.29, 23.3], [2.83, 9.99, 23.25], [4.14, 10.77, 23.87], [1.4, 15.52, 24.29], [2.67, 16.24, 25.05], [1.46, 13.9, 24.3], [0.06, 16.24, 24.93], [1.56, 9.66, 25.39], [3.95, 10.5, 25.47], [1.02, 11.75, 25.79], [1.68, 13.2, 25.78], [4.2, 15.2, 26.71], [3.24, 13.23, 26.2], [0.88, 14.26, 26.73], [1.14, 16.51, 52.86], [2.49, 0.48, 52.1], [2.49, 15.03, 50.34], [1.13, 16.49, 49.1], [3.84, 16.49, 49.09], [2.49, 0.46, 47.83], [2.49, 15.03, 46.24], [1.13, 16.49, 44.9], [3.84, 16.49, 44.9], [2.49, 0.46, 43.57], [2.49, 15.03, 41.94], [1.13, 16.49, 40.69], [3.84, 16.49, 40.69], [2.49, 0.46, 39.43], [2.49, 15.03, 37.8], [1.13, 16.49, 36.47], [3.84, 16.49, 36.47], [2.49, 0.46, 35.13], [2.49, 14.98, 33.51], [1.11, 16.48, 32.31], [3.85, 16.48, 32.32], [2.48, 0.48, 31.16], [2.59, 15.42, 29.29], [3.05, 0.05, 28.34], [1.14, 10.68, 52.86], [2.49, 12.14, 52.1], [2.49, 9.2, 50.34], [1.13, 10.66, 49.1], [3.84, 10.66, 49.09], [2.49, 12.12, 47.83], [2.49, 9.2, 46.24], [1.13, 10.66, 44.9], [3.84, 10.66, 44.9], [2.49, 12.12, 43.57], [2.49, 9.2, 41.94], [1.13, 10.66, 40.69], [3.84, 10.66, 40.69], [2.49, 12.12, 39.43], [2.49, 9.2, 37.8], [1.13, 10.66, 36.47], [3.84, 10.66, 36.47], [2.49, 12.12, 35.13], [2.49, 9.24, 33.42], [1.15, 10.64, 32.07], [3.85, 10.64, 32.07], [2.5, 12.12, 30.84], [2.51, 8.92, 28.5], [4.49, 11.61, 27.09], [3.86, 13.59, 52.86], [5.21, 15.06, 52.1], [5.2, 12.11, 50.34], [3.84, 13.58, 49.1], [1.13, 13.57, 49.09], [5.2, 15.03, 47.83], [5.2, 12.12, 46.24], [3.84, 13.57, 44.9], [1.13, 13.57, 44.9], [5.2, 15.03, 43.57], [5.2, 12.11, 41.94], [3.84, 13.57, 40.69], [1.13, 13.57, 40.69], [5.2, 15.03, 39.43], [5.2, 12.12, 37.8], [3.84, 13.57, 36.47], [1.13, 13.57, 36.47], [5.2, 15.03, 35.13], [5.21, 12.07, 33.38], [3.84, 13.56, 32.18], [1.15, 13.55, 32.18], [5.2, 15.06, 31.0], [5.2, 12.18, 29.12], [1.19, 13.82, 28.63], [1.14, 4.85, 52.86], [2.49, 6.31, 52.1], [2.49, 3.37, 50.34], [1.13, 4.83, 49.1], [3.84, 4.83, 49.09], [2.49, 6.29, 47.83], [2.49, 3.37, 46.24], [1.13, 4.83, 44.9], [3.84, 4.83, 44.9], [2.49, 6.29, 43.57], [2.49, 3.37, 41.94], [1.13, 4.83, 40.69], [3.84, 4.83, 40.69], [2.49, 6.29, 39.43], [2.49, 3.37, 37.8], [1.13, 4.83, 36.47], [3.84, 4.83, 36.47], [2.49, 6.29, 35.13], [2.49, 3.38, 33.59], [1.13, 4.83, 32.33], [3.84, 4.83, 32.32], [2.48, 6.24, 31.01], [2.57, 3.09, 29.56], [3.86, 3.51, 27.89], [3.86, 7.76, 52.86], [5.21, 9.22, 52.1], [5.2, 6.28, 50.34], [3.84, 7.74, 49.1], [1.13, 7.74, 49.09], [5.2, 9.2, 47.83], [5.2, 6.29, 46.24], [3.84, 7.74, 44.9], [1.13, 7.74, 44.9], [5.2, 9.2, 43.57], [5.2, 6.28, 41.94], [3.84, 7.74, 40.69], [1.13, 7.74, 40.69], [5.2, 9.2, 39.43], [5.2, 6.29, 37.8], [3.84, 7.74, 36.47], [1.13, 7.74, 36.47], [5.2, 9.2, 35.13], [5.2, 6.35, 33.5], [3.83, 7.79, 32.2], [1.13, 7.79, 32.18], [5.2, 9.14, 30.8], [5.1, 6.26, 29.6], [1.26, 7.16, 28.38], [3.86, 1.93, 52.86], [5.21, 3.39, 52.1], [5.2, 0.45, 50.34], [3.84, 1.91, 49.1], [1.13, 1.91, 49.09], [5.2, 3.37, 47.83], [5.2, 0.46, 46.24], [3.84, 1.91, 44.9], [1.13, 1.91, 44.9], [5.2, 3.37, 43.57], [5.2, 0.45, 41.94], [3.84, 1.91, 40.69], [1.13, 1.91, 40.69], [5.2, 3.37, 39.43], [5.2, 0.46, 37.8], [3.84, 1.91, 36.47], [1.13, 1.91, 36.47], [5.2, 3.37, 35.13], [5.2, 0.44, 33.62], [3.87, 1.9, 32.36], [1.11, 1.91, 32.33], [5.19, 3.41, 31.06], [5.27, 0.17, 28.51], [1.2, 1.86, 28.32]], "largest_force_eV_per_A": 0.049}, "notes_on_the_results": {"warnings": ["LaCuOS's bare levels, and so the dipole, are those of its partly filled plane, and may be far from a real surface's. So may the line-up, where the crystals hardly bond.", "The joined cell has rearranged, moving an atom of O in La₂Si₂O₇ by 1.4 Å and an atom of Cu in LaCuOS by 1.5 Å, and another search could end elsewhere.", "The crystals have begun to react or mix, and the values include that. These atoms have lost at least half of their shortest bonds to their own crystal, and are bonded to the other: 2 S of LaCuOS (from Cu to La) and 2 Cu of LaCuOS (from S to O)."]}, "run_times": ["structure search with the learned potential PET-MAD and D3 (276 atoms): 1,527 s on 16 vCPUs (AMD EPYC).", "r²SCAN+rVV10 potentials and edges of a bulk crystal in our DFT code, 2 runs (8 to 44 atoms): 4 to 11 s each on 16 vCPUs (AMD EPYC).", "HSE06 band edges of a bulk crystal in our DFT code (44 atoms): 19 s on 60 vCPUs (AMD EPYC).", "HSE06 band edges of a bulk crystal in our DFT code (8 atoms): 9 s on 16 vCPUs (AMD EPYC).", "r²SCAN+rVV10 relaxation of a slab in our DFT code, 4 runs (276 atoms): 846 to 4,066 s each on 60 vCPUs (AMD EPYC, Intel Xeon).", "r²SCAN+rVV10 single point of a slab in our DFT code, 2 runs (276 atoms): 315 to 349 s each on 60 vCPUs (AMD EPYC).", "r²SCAN+rVV10 relaxation of a slab in our DFT code, 3 runs (132 to 144 atoms): 208 to 481 s each on 16 vCPUs (AMD EPYC, Intel Xeon).", "r²SCAN+rVV10 single point of a slab in our DFT code, 3 runs (132 to 144 atoms): 112 to 336 s each on 16 vCPUs (AMD EPYC, Intel Xeon)."]}